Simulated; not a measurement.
{"property": "segregation of a dopant, solute or vacancy to a planar fault", "host": "BN", "host_structure": "zinc-blende", "fault": "intrinsic stacking fault on (1 1 1)", "guest": "As on a site of N, neutral", "series": ["Guests on sites of N at the intrinsic stacking fault on (1 1 1) in zinc-blende BN"], "definition": "A segregation energy is that of the cell with the guest at a site, less that with it at the reference, 10.7 Å from the fault's middle. A negative one means that the fault binds the guest. The record is for this charge alone, which needn't be the stable one.", "method": "r²SCAN, with plane waves and PAW, in a fixed periodic cell of 264 sites, in which the faults lie 23 Å apart and the guest 8.8 Å from its images. The learned potential PET-MAD, which knows no charge, relaxed 24 starts, with the guest or its neighbours pushed off each site. r²SCAN relaxed every atom, from each ideal site, shaken and without symmetry. The plane waves faded out smoothly about a cutoff of 510 eV, with Gaussian smearing of 0.01 eV, and energies are taken to zero width. The k-mesh was 3×3×1, shifted off Γ. The DFT code's search for lower electronic states ran on each final structure, and included magnetic ones. HSE06 and PBEsol repeated the main sites as single points on r²SCAN's structures, at 480 and 480 eV. The structures were scaled by 0.999 for PBEsol, which brings the pure host to that functional's own volume. There is no spin–orbit coupling, and no vibration or temperature. Neighbours are listed out to 1.91 Å, or to 1.22 times the nearest one's distance if that is more.", "known_errors": "No segregation energy has been checked against a measurement. Wider or longer cells moved ten guests' energies by 0.003 eV (3%) on average, and at most by 0.019. A search with about three times the starts, and harder shakes, changed one of 32 cases drawn at random by over 0.01 eV: an interstitial H, by 0.08. None of those guests had a lone pair.", "segregation_energy_on_the_site_nearest_the_fault's_middle_eV": {"r2SCAN": -0.235, "HSE06": -0.225, "PBEsol": -0.242}, "agreement": "The methods agree on the sign. They span 0.017, or 7% of their mean size.", "sites": [{"height_ang": -0.26, "segregation_energy_eV": {"r2SCAN": -0.235, "HSE06": -0.225, "PBEsol": -0.242}, "r2SCAN": {"without_the_guest": {"stacking": "hexagonal", "neighbours_ang": "3 B at 1.566, 1 B at 1.575", "bader_charge_e": -2.26}, "neighbours_ang": "3 B at 1.822, 1 B at 1.832", "move_off_the_site_ang": 0.01, "bader_charge_e": -1.0, "gap_on_a_mesh_that_misses_the_band_edges_eV": 4.57}}, {"height_ang": 1.84, "segregation_energy_eV": {"r2SCAN": -0.153, "HSE06": -0.148, "PBEsol": -0.159}, "r2SCAN": {"without_the_guest": {"stacking": "hexagonal", "neighbours_ang": "3 B at 1.564, 1 B at 1.574", "bader_charge_e": -2.26}, "neighbours_ang": "3 B at 1.818, 1 B at 1.831", "move_off_the_site_ang": 0.0, "bader_charge_e": -1.03, "gap_on_a_mesh_that_misses_the_band_edges_eV": 4.58}}, {"height_ang": -2.36, "segregation_energy_eV": {"r2SCAN": -0.07}, "r2SCAN": {"without_the_guest": {"stacking": "cubic", "neighbours_ang": "4 B at 1.564", "bader_charge_e": -2.27}, "neighbours_ang": "4 B at 1.820", "move_off_the_site_ang": 0.01, "bader_charge_e": -1.03, "gap_on_a_mesh_that_misses_the_band_edges_eV": 4.62}}, {"height_ang": 3.93, "segregation_energy_eV": {"r2SCAN": 0.012}, "r2SCAN": {"without_the_guest": {"stacking": "cubic", "neighbours_ang": "4 B at 1.563", "bader_charge_e": -2.26}, "neighbours_ang": "4 B at 1.817", "move_off_the_site_ang": 0.0, "bader_charge_e": -1.07, "gap_on_a_mesh_that_misses_the_band_edges_eV": 4.62}}, {"height_ang": 10.18, "segregation_energy_eV": {"r2SCAN": 0.0}, "r2SCAN": {"without_the_guest": {"stacking": "cubic", "neighbours_ang": "4 B at 1.563", "bader_charge_e": -2.26}, "neighbours_ang": "3 B at 1.816, 1 B at 1.822", "move_off_the_site_ang": 0.0, "bader_charge_e": -1.06, "gap_on_a_mesh_that_misses_the_band_edges_eV": 4.61}}, {"height_ang": -10.7, "role": "the reference", "stands_at_eV": 0.0, "r2SCAN": {"without_the_guest": {"stacking": "cubic", "neighbours_ang": "4 B at 1.563", "bader_charge_e": -2.26}, "neighbours_ang": "3 B at 1.816, 1 B at 1.822", "move_off_the_site_ang": 0.0, "bader_charge_e": -1.06, "gap_on_a_mesh_that_misses_the_band_edges_eV": 4.61}}], "change_in_the_fault's_energy_for_each_percent_of_those_sites_mJ_per_m2": {"about": "It's an estimate for dilute guests spread at random, with no segregation. One part sums the energies on the 4 atomic planes of N nearest the fault, and is uncertain by about 0.6, from the reference alone. The other is from the fault's own stress, as each per cent changes the lattice by +0.383%, taken as alike along all axes.", "r2SCAN": -2.2, "its_parts": {"from_the_sites": -12.7, "from_the_lattice": 10.5}}, "relaxation_volume_at_the_reference_from_the_cell's_pressure_r2SCAN_ang3": 13.5, "clean_fault_r2SCAN": {"energy_mJ_per_m2": 208, "expansion_along_the_normal_ang": 0.037, "volume_for_each_site_ang3": 5.89}, "perfect_crystal_r2SCAN": {"space_group": "F-43m (216)", "unstrained_cell_to_which_the_indices_refer": {"a_ang": 3.61, "b_ang": 3.61, "c_ang": 3.61, "alpha": 90.0, "beta": 90.0, "gamma": 90.0}, "bulk_modulus_at_fixed_shape_and_sites_GPa": 391, "unstrained_gap_eV": 5.0}, "structures_r2SCAN": {"about": "The atoms are those nearest the guest, in Å from it, with z along the fault's normal.", "cell_ang": [[7.657, -4.421, 0.0], [0.0, 8.842, 0.0], [0.0, 0.0, 22.962]], "at_a_height_of_-0.26_ang": ["As 0.000 0.000 0.000", "B 1.481 0.855 0.627", "B 0.000 -1.711 0.627", "B -1.481 0.855 0.627", "B 0.000 0.000 -1.832", "N 1.325 2.266 0.014", "N 2.625 0.015 0.014", "N -1.300 -2.281 0.014", "N 1.300 -2.281 0.014", "N -2.625 0.015 0.014", "N -1.325 2.266 0.014", "N 1.308 0.755 -2.176", "N 0.000 -1.510 -2.176", "N -1.308 0.755 -2.176", "N 1.320 0.762 2.176", "N 0.000 -1.525 2.176", "N -1.320 0.762 2.176", "B 0.000 0.000 2.658"], "at_the_reference": ["As 0.000 0.000 0.000", "B -1.481 -0.855 0.612", "B 1.481 -0.855 0.612", "B 0.000 1.710 0.612", "B 0.000 0.000 -1.822", "N 1.304 2.278 0.007", "N 2.625 -0.009 0.007", "N -1.321 -2.269 0.007", "N 1.321 -2.269 0.007", "N -2.625 -0.009 0.007", "N -1.304 2.278 0.007", "N 1.308 0.755 -2.162", "N 0.000 -1.511 -2.162", "N -1.308 0.755 -2.162", "N -1.322 -0.763 2.153", "N 1.322 -0.763 2.153", "N 0.000 1.526 2.153"]}, "run_times": ["r²SCAN relaxation of the perfect crystal, in the DFT code (2 atoms): 6 s on 8 vCPUs (AMD EPYC).", "r²SCAN relaxation of a fault, with single points of it and of the perfect crystal, in the DFT code (22 atoms): 34 s on 16 vCPUs (AMD EPYC).", "a search of a guest's sites and forms on the learned potential PET-MAD (264 atoms): 248 s on 16 vCPUs (AMD EPYC).", "r²SCAN runs of the wide cell without a guest, in the DFT code, 2 runs (264 atoms): 14 to 66 s each on 16 vCPUs (AMD EPYC).", "r²SCAN relaxation and single point of a guest at one site, in the DFT code, 6 runs (264 atoms): 192 to 330 s each on 16 vCPUs (AMD EPYC, Intel Xeon).", "HSE06 single points on r²SCAN's structures, in the DFT code (264 atoms): 1,806 s on 32 vCPUs (AMD EPYC).", "PBEsol search for the perfect crystal's volume, in the DFT code (2 atoms): 4 s on 8 vCPUs (AMD EPYC).", "PBEsol single points on r²SCAN's structures, in the DFT code, 3 runs (264 atoms): 170 to 219 s each on 16 vCPUs (AMD EPYC 9755)."]}